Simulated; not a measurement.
{"material": "Fm-3m Mg₂Si(111) on P6₃/mmc WSe₂(0001)", "family": "junctions of semiconductors and insulators", "design": {"substrate": "WSe2", "film": "Mg2Si", "fit": 1}, "method": "One abrupt interface between two stoichiometric slabs in vacuum, at 0 K, with the film strained to the substrate. Indices are on the axes of each space group's standard setting. Each crystal was relaxed beforehand in r²SCAN+rVV10 in VASP. The learned potential PET-MAD ranked its faces and endings, and with D3 chose the arrangement, and but for magnetic metals and some other magnets set the film's thinning and inner displacements and each slab's far face, which DFT holds as they are. r²SCAN+rVV10 in our DFT code (PAW, 480 eV, dipole correction) relaxed up to 6 Å on each side of the interface, and the same atoms of each slab alone, for up to three pairs of endings. The values are those of the pair with the highest work of separation less the cost of its two cuts, which is the potential's less what the bare slabs gain in DFT. Band edges are those of the unstrained bulk crystals in HSE06, plus any spin–orbit shift from r²SCAN in VASP, lined up by the atoms' potentials in each slab's middle, and followed to the interface along any field there.", "check_against_measurements": {"summary": "The valence offsets were compared with published measurements on 103 pairs, whatever face was measured, and the conduction offsets on 40, many of them derived from measured gaps. They were 0.91 and 0.93 eV off (root mean square). Half of the valence offsets were within 0.38 eV, but 19 missed by over 1 eV, and the worst by 3.9 eV. Sorted afterwards, those with a face that is said to be made neutral by a partly filled plane, or with a warning of a field, did no better than predicting no change, and those with a gap of over 6 eV were about 1.2 eV off. The work and the dipole are unchecked. About a fifth of the library was added after this comparison: most of its magnets, ordered alloys and semimetals, every crystal of over 24 atoms, and those with Pr, Nd or a noble gas.", "properties": {"valence offset": {"bar": "missed, with a mean error in a change of 0.92 eV, against a bar of 0.35 and 1.76 for predicting no change", "least_change_taken_as_resolved": "0.95 eV"}, "conduction offset": {"bar": "missed, with a mean error in a change of 0.70 eV, against a bar of 0.35 and 1.42 for predicting no change", "least_change_taken_as_resolved": "0.95 eV"}}}, "known_limit": "Our DFT code often warns that a k-mesh, which is shifted off Γ, lacks the crystal's symmetry. For 107 bulk crystals with that warning, the HSE06 gaps were within 0.1 eV of VASP's. Its effect on the slabs is untested.", "warnings": ["Nothing tests how far the two crystals would react in time, or whether this interface could be grown. Other faces, endings or oxygen contents can give very different values."], "caution": "Some of these results are doubtful; see the notes after them.", "substrate": {"formula": "WSe2", "space_group": "P6_3/mmc", "lattice_lengths_A": [3.299, 3.299, 13.083], "face": "(0001)", "cells_in_the_ending": 1, "outer_planes_before_relaxing": "Se, W at 1.7 Å", "on_the_relaxed_bare_face": "each element's outermost atom lies at a depth of 0.0 Å for Se and 1.7 Å for W", "hse06_gap_eV": 1.42, "r2scan_rvv10_gap_without_spin_orbit_coupling_eV": 1.12, "spin_orbit_coupling_included": true, "bare_ionisation_energy_eV": 5.12, "bare_electron_affinity_eV": 3.7}, "film": {"formula": "Mg2Si", "space_group": "Fm-3m", "lattice_lengths_A": [6.322, 6.322, 6.322], "face": "(111)", "cells_in_the_ending": 1, "outer_planes_before_relaxing": "Mg, Si at 0.9 Å, Mg at 1.8 Å", "on_the_relaxed_bare_face": "each element's outermost atom lies at a depth of 0.0 Å for Mg and 0.7 Å for Si", "note": "The lattice lengths are the unstrained crystal's, and the bare levels the strained film's.", "hse06_gap_eV": 0.54, "r2scan_rvv10_gap_without_spin_orbit_coupling_eV": 0.4, "spin_orbit_coupling_included": false, "bare_ionisation_energy_eV": 3.19, "bare_electron_affinity_eV": 2.65}, "fit": "4 cells of Mg₂Si(111) on 7 of WSe₂(0001), with [1-10] along [5-4-10], in 66.0 Å² and 168 atoms; the film is strained by −2.4% and −2.4% in the plane and +1.3% along its normal", "values": {"valence_offset_eV": 1.04, "conduction_offset_eV": 0.17, "work_of_separation_J_per_m2": 0.43, "shortest_distance_across_A": 2.81, "interface_dipole_eV": -0.89, "alignment": "staggered (type II), with the lower conduction edge in WSe₂ and the higher valence edge in Mg₂Si"}, "standard_errors": {"valence_offset_eV": 0.2, "conduction_offset_eV": 0.2, "interface_dipole_eV": 0.2}, "definitions": {"valence_offset_eV": "The film's valence edge less the substrate's.", "conduction_offset_eV": "The film's conduction edge less the substrate's.", "work_of_separation_J_per_m2": "The energy to part the interface into two relaxed slabs, with the film still strained.", "shortest_distance_across_A": "The shortest distance between an atom of the substrate and one of the film.", "interface_dipole_eV": "How far joining raises the film's levels against the substrate's, from where a common vacuum level puts them.", "standard_errors": "Rough allowances for tied endings, a field in a slab, charge in r²SCAN's bands or a semimetal's gap on the k-mesh. They aren't statistical, and leave out the method's own error."}, "search": ["the learned potential PET-MAD, with D3's dispersion, relaxed 32 placings, and has a work of separation of 0.78 J/m² for this one", "WSe₂ ends, before relaxing and in one cell of its face, in Se, W at 1.7 Å", "Mg₂Si ends, before relaxing and in one cell of its face, in Mg, Si at 0.9 Å, Mg at 1.8 Å"], "other_endings": [], "bonding": "shortest distance across 2.81 Å (Mg–Se, the film's atom first); contacts within 1.17 times their covalent radii and 0.7 Å of both atoms' shortest: Mg–Se 4.5 per nm² at 2.81–3.04 Å", "structure": {"cell_A": [[-1.65, 8.572, 0.0], [-6.599, -5.715, 0.0], [0.0, 0.0, 64.0]], "symbols": "Se W Se Se W Se Se W Se Se W Se Se W Se Se W Se Se W Se Se W Se Se W Se Se W Se Se W Se Se W Se Se W Se Se W Se Se W Se Se W Se Se W Se Se W Se Se W Se Se W Se Se W Se Se W Se Se W Se Se W Se Se W Se Se W Se Se W Se Se W Se Mg Si Mg Mg Si Mg Mg Si Mg Mg Si Mg Mg Si Mg Mg Si Mg Mg Si Mg Mg Si Mg Mg Si Mg Mg Si Mg Mg Si Mg Mg Si Mg Mg Si Mg Mg Si Mg Mg Si Mg Mg Si Mg Mg Si Mg Mg Si Mg Mg Si Mg Mg Si Mg Mg Si Mg Mg Si Mg Mg Si Mg Mg Si Mg Mg Si Mg Mg Si Mg Mg Si Mg Mg Si Mg", "substrate_atoms": 84, "positions_from_the_learned_potential_A": [[-3.29, -1.91, 7.18], [-4.95, -0.96, 8.84], [-3.3, -1.91, 10.5], [-4.95, -0.95, 13.82], [-3.3, -1.9, 15.49], [-4.95, -0.95, 17.15], [-3.3, -1.9, 20.36], [-4.95, -0.95, 22.03], [-3.3, -1.9, 23.69], [-4.97, -0.93, 26.99], [-3.32, -1.89, 28.65], [-4.97, -0.95, 30.33], [-4.94, 0.95, 7.18], [-6.59, 1.9, 8.84], [-4.95, 0.95, 10.5], [-6.6, 1.9, 13.82], [-4.95, 0.95, 15.49], [-6.6, 1.9, 17.15], [-4.95, 0.95, 20.36], [-6.6, 1.9, 22.03], [-4.95, 0.95, 23.69], [-6.61, 1.93, 27.0], [-4.98, 0.96, 28.67], [-6.64, 1.94, 30.31], [-1.64, 0.95, 7.18], [-3.3, 1.9, 8.84], [-1.65, 0.95, 10.5], [-3.3, 1.9, 13.82], [-1.65, 0.95, 15.49], [-3.3, 1.9, 17.15], [-1.65, 0.95, 20.36], [-3.3, 1.9, 22.03], [-1.65, 0.95, 23.69], [-3.32, 1.92, 27.01], [-1.66, 0.96, 28.66], [-3.31, 1.91, 30.3], [-3.29, 3.8, 7.18], [-4.95, 4.76, 8.84], [-3.3, 3.8, 10.5], [-4.95, 4.76, 13.82], [-3.3, 3.81, 15.49], [-4.95, 4.76, 17.15], [-3.3, 3.81, 20.36], [-4.95, 4.76, 22.03], [-3.3, 3.81, 23.69], [-4.96, 4.77, 27.0], [-3.3, 3.83, 28.67], [-4.95, 4.78, 30.32], [-6.59, 3.8, 7.18], [-6.59, -3.82, 8.84], [-6.59, 3.8, 10.5], [-6.6, -3.81, 13.82], [-6.6, 3.81, 15.49], [-6.6, -3.81, 17.15], [-6.6, 3.81, 20.36], [-6.6, -3.81, 22.03], [-6.6, 3.81, 23.69], [-6.62, -3.8, 26.99], [-6.62, 3.85, 28.66], [-6.63, -3.8, 30.33], [-6.59, -1.91, 7.18], [-1.65, 4.76, 8.84], [-6.59, -1.91, 10.5], [-1.65, 4.76, 13.82], [-6.6, -1.9, 15.49], [-1.65, 4.76, 17.15], [-6.6, -1.9, 20.36], [-1.65, 4.76, 22.03], [-6.6, -1.9, 23.69], [-1.66, 4.77, 26.99], [-6.61, -1.89, 28.66], [-1.64, 4.79, 30.32], [-1.64, 6.66, 7.18], [-1.65, -0.96, 8.84], [-1.65, 6.66, 10.5], [-1.65, -0.95, 13.82], [-1.65, 6.67, 15.49], [-1.65, -0.95, 17.15], [-1.65, 6.67, 20.36], [-1.65, -0.95, 22.03], [-1.65, 6.67, 23.69], [-1.67, -0.94, 26.99], [-1.67, 6.68, 28.65], [-1.67, -0.96, 30.3], [-1.68, 6.26, 56.82], [-2.5, 3.88, 56.06], [-6.63, -1.36, 55.06], [-2.5, 3.88, 53.28], [-6.63, -1.36, 52.32], [-1.68, 6.26, 51.41], [-6.63, -1.36, 49.58], [-1.68, 6.26, 48.65], [-2.5, 3.88, 47.72], [-1.68, 6.26, 45.89], [-2.5, 3.88, 44.96], [-6.63, -1.36, 44.02], [-2.5, 3.88, 42.19], [-6.63, -1.36, 41.26], [-1.68, 6.26, 40.32], [-6.63, -1.36, 38.5], [-1.68, 6.26, 37.6], [-2.51, 3.88, 36.61], [-1.68, 6.26, 34.79], [-2.51, 3.88, 33.91], [-6.63, -1.36, 32.87], [-0.85, 1.97, 56.82], [-1.68, -0.41, 56.06], [-7.45, 2.92, 55.06], [-1.68, -0.41, 53.28], [-7.45, 2.92, 52.32], [-0.85, 1.97, 51.41], [-7.45, 2.92, 49.58], [-0.85, 1.97, 48.65], [-1.68, -0.41, 47.72], [-0.85, 1.97, 45.89], [-1.68, -0.41, 44.96], [-7.45, 2.92, 44.02], [-1.68, -0.41, 42.19], [-7.45, 2.92, 41.26], [-0.85, 1.97, 40.32], [-7.45, 2.92, 38.5], [-0.85, 1.98, 37.6], [-1.68, -0.4, 36.61], [-0.85, 1.98, 34.79], [-1.67, -0.41, 33.89], [-7.43, 2.91, 32.91], [-4.98, 3.4, 56.82], [-5.8, 1.02, 56.06], [-3.33, 1.5, 55.06], [-5.8, 1.02, 53.28], [-3.33, 1.5, 52.32], [-4.98, 3.4, 51.41], [-3.33, 1.5, 49.58], [-4.98, 3.4, 48.65], [-5.8, 1.02, 47.72], [-4.98, 3.4, 45.89], [-5.8, 1.02, 44.96], [-3.33, 1.5, 44.02], [-5.8, 1.02, 42.19], [-3.33, 1.5, 41.26], [-4.98, 3.4, 40.32], [-3.33, 1.5, 38.5], [-4.98, 3.4, 37.6], [-5.8, 1.01, 36.61], [-4.99, 3.4, 34.8], [-5.8, 1.0, 33.91], [-3.33, 1.51, 32.99], [-4.15, -0.88, 56.82], [-4.98, -3.27, 56.06], [-4.15, 5.78, 55.06], [-4.98, -3.27, 53.28], [-4.15, 5.78, 52.32], [-4.15, -0.89, 51.41], [-4.15, 5.78, 49.58], [-4.15, -0.89, 48.65], [-4.98, -3.27, 47.72], [-4.15, -0.89, 45.89], [-4.98, -3.27, 44.96], [-4.15, 5.78, 44.02], [-4.98, -3.27, 42.19], [-4.15, 5.78, 41.26], [-4.15, -0.89, 40.32], [-4.15, 5.78, 38.5], [-4.15, -0.89, 37.6], [-4.98, -3.27, 36.61], [-4.15, -0.9, 34.79], [-4.98, -3.26, 33.88], [-4.16, 5.76, 32.92]], "relaxed_positions_A": [[-3.29, -1.91, 7.18], [-4.95, -0.96, 8.84], [-3.3, -1.91, 10.5], [-4.95, -0.95, 13.82], [-3.3, -1.9, 15.49], [-4.95, -0.95, 17.15], [-3.3, -1.9, 20.36], [-4.95, -0.95, 22.03], [-3.3, -1.9, 23.69], [-4.97, -0.93, 26.93], [-3.31, -1.89, 28.59], [-4.96, -0.94, 30.28], [-4.94, 0.95, 7.18], [-6.59, 1.9, 8.84], [-4.95, 0.95, 10.5], [-6.6, 1.9, 13.82], [-4.95, 0.95, 15.49], [-6.6, 1.9, 17.15], [-4.95, 0.95, 20.36], [-6.6, 1.9, 22.03], [-4.95, 0.95, 23.69], [-6.61, 1.94, 26.93], [-4.98, 0.97, 28.61], [-6.63, 1.95, 30.27], [-1.64, 0.95, 7.18], [-3.3, 1.9, 8.84], [-1.65, 0.95, 10.5], [-3.3, 1.9, 13.82], [-1.65, 0.95, 15.49], [-3.3, 1.9, 17.15], [-1.65, 0.95, 20.36], [-3.3, 1.9, 22.03], [-1.65, 0.95, 23.69], [-3.32, 1.93, 26.94], [-1.66, 0.96, 28.59], [-3.31, 1.92, 30.26], [-3.29, 3.8, 7.18], [-4.95, 4.76, 8.84], [-3.3, 3.8, 10.5], [-4.95, 4.76, 13.82], [-3.3, 3.81, 15.49], [-4.95, 4.76, 17.15], [-3.3, 3.81, 20.36], [-4.95, 4.76, 22.03], [-3.3, 3.81, 23.69], [-4.95, 4.78, 26.93], [-3.3, 3.84, 28.6], [-4.95, 4.8, 30.27], [-6.59, 3.8, 7.18], [-6.59, -3.82, 8.84], [-6.59, 3.8, 10.5], [-6.6, -3.81, 13.82], [-6.6, 3.81, 15.49], [-6.6, -3.81, 17.15], [-6.6, 3.81, 20.36], [-6.6, -3.81, 22.03], [-6.6, 3.81, 23.69], [-6.61, -3.79, 26.92], [-6.61, 3.85, 28.6], [-6.62, -3.79, 30.27], [-6.59, -1.91, 7.18], [-1.65, 4.76, 8.84], [-6.59, -1.91, 10.5], [-1.65, 4.76, 13.82], [-6.6, -1.9, 15.49], [-1.65, 4.76, 17.15], [-6.6, -1.9, 20.36], [-1.65, 4.76, 22.03], [-6.6, -1.9, 23.69], [-1.66, 4.78, 26.92], [-6.61, -1.89, 28.59], [-1.65, 4.8, 30.27], [-1.64, 6.66, 7.18], [-1.65, -0.96, 8.84], [-1.65, 6.66, 10.5], [-1.65, -0.95, 13.82], [-1.65, 6.67, 15.49], [-1.65, -0.95, 17.15], [-1.65, 6.67, 20.36], [-1.65, -0.95, 22.03], [-1.65, 6.67, 23.69], [-1.67, -0.93, 26.91], [-1.67, 6.69, 28.58], [-1.66, -0.94, 30.25], [-1.68, 6.24, 56.87], [-2.5, 3.86, 56.11], [-6.62, -1.38, 55.11], [-2.5, 3.86, 53.33], [-6.62, -1.38, 52.38], [-1.68, 6.24, 51.46], [-6.63, -1.38, 49.64], [-1.68, 6.24, 48.7], [-2.5, 3.86, 47.77], [-1.68, 6.24, 45.94], [-2.5, 3.86, 45.01], [-6.63, -1.38, 44.07], [-2.5, 3.86, 42.24], [-6.62, -1.38, 41.31], [-1.68, 6.24, 40.38], [-6.63, -1.38, 38.55], [-1.68, 6.25, 37.62], [-2.5, 3.87, 36.66], [-1.68, 6.24, 34.84], [-2.5, 3.87, 33.9], [-6.62, -1.37, 33.04], [-0.85, 1.96, 56.87], [-1.68, -0.42, 56.11], [-7.45, 2.91, 55.11], [-1.68, -0.42, 53.33], [-7.45, 2.91, 52.38], [-0.85, 1.96, 51.46], [-7.45, 2.91, 49.64], [-0.85, 1.96, 48.7], [-1.68, -0.42, 47.77], [-0.85, 1.96, 45.94], [-1.68, -0.42, 45.01], [-7.45, 2.91, 44.07], [-1.68, -0.42, 42.24], [-7.45, 2.91, 41.31], [-0.85, 1.96, 40.38], [-7.45, 2.91, 38.55], [-0.85, 1.96, 37.62], [-1.67, -0.42, 36.66], [-0.86, 1.95, 34.84], [-1.67, -0.43, 33.87], [-7.43, 2.89, 33.04], [-4.97, 3.39, 56.87], [-5.8, 1.0, 56.11], [-3.33, 1.48, 55.11], [-5.8, 1.0, 53.33], [-3.33, 1.48, 52.38], [-4.98, 3.39, 51.46], [-3.33, 1.48, 49.64], [-4.98, 3.39, 48.7], [-5.8, 1.0, 47.77], [-4.98, 3.39, 45.94], [-5.8, 1.0, 45.01], [-3.33, 1.48, 44.07], [-5.8, 1.0, 42.24], [-3.33, 1.48, 41.31], [-4.98, 3.39, 40.38], [-3.33, 1.48, 38.55], [-4.98, 3.39, 37.62], [-5.8, 1.0, 36.67], [-4.98, 3.38, 34.85], [-5.79, 0.99, 33.91], [-3.33, 1.5, 33.04], [-4.15, -0.9, 56.87], [-4.98, -3.28, 56.11], [-4.15, 5.77, 55.11], [-4.97, -3.28, 53.33], [-4.15, 5.77, 52.38], [-4.15, -0.9, 51.46], [-4.15, 5.77, 49.64], [-4.15, -0.9, 48.7], [-4.98, -3.28, 47.77], [-4.15, -0.9, 45.94], [-4.98, -3.28, 45.01], [-4.15, 5.77, 44.07], [-4.98, -3.28, 42.24], [-4.15, 5.77, 41.31], [-4.15, -0.9, 40.38], [-4.15, 5.77, 38.55], [-4.15, -0.9, 37.62], [-4.98, -3.28, 36.66], [-4.14, -0.91, 34.84], [-4.99, -3.29, 33.9], [-4.17, 5.74, 33.04]], "largest_force_eV_per_A": 0.017}, "notes_on_the_results": {"warnings": ["In r²SCAN's narrower gaps the two crystals' bands overlap, so charge that passes between them may make the offsets too small."]}, "run_times": ["structure search with the learned potential PET-MAD and D3 (168 atoms): 134 s on 16 vCPUs (Intel Xeon).", "r²SCAN+rVV10 potentials and edges of a bulk crystal in our DFT code, 2 runs (3 to 6 atoms): 5 to 6 s each on 16 vCPUs (AMD EPYC).", "HSE06 band edges of a bulk crystal in our DFT code, 2 runs (3 to 6 atoms): 7 to 15 s each on 16 vCPUs (AMD EPYC).", "r²SCAN+rVV10 relaxation of a slab in our DFT code, 3 runs (84 to 168 atoms): 55 to 387 s each on 16 vCPUs (AMD EPYC).", "r²SCAN+rVV10 single point of a slab in our DFT code, 3 runs (84 to 168 atoms): 109 to 560 s each on 16 vCPUs (AMD EPYC, Intel Xeon)."]}